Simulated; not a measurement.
{"material": "Pnma SnSe(100) on P6₃/mmc Sc₂O₂S(0001)", "family": "junctions of semiconductors and insulators", "design": {"substrate": "Sc2O2S", "film": "SnSe", "fit": 1}, "method": "One abrupt interface between two stoichiometric slabs in vacuum, at 0 K, with the film strained to the substrate. Indices are on the axes of each space group's standard setting. Each crystal was relaxed beforehand in r²SCAN+rVV10 in VASP. The learned potential PET-MAD ranked its faces and endings, and with D3 chose the arrangement, and but for magnetic metals and some other magnets set the film's thinning and inner displacements and each slab's far face, which DFT holds as they are. r²SCAN+rVV10 in our DFT code (PAW, 480 eV, dipole correction) relaxed up to 6 Å on each side of the interface, and the same atoms of each slab alone, for up to three pairs of endings. The values are those of the pair with the highest work of separation less the cost of its two cuts, which is the potential's less what the bare slabs gain in DFT. Band edges are those of the unstrained bulk crystals in HSE06, plus any spin–orbit shift from r²SCAN in VASP, lined up by the atoms' potentials in each slab's middle, and followed to the interface along any field there.", "check_against_measurements": {"summary": "The valence offsets were compared with published measurements on 103 pairs, whatever face was measured, and the conduction offsets on 40, many of them derived from measured gaps. They were 0.91 and 0.93 eV off (root mean square). Half of the valence offsets were within 0.38 eV, but 19 missed by over 1 eV, and the worst by 3.9 eV. Sorted afterwards, those with a face that is said to be made neutral by a partly filled plane, or with a warning of a field, did no better than predicting no change, and those with a gap of over 6 eV were about 1.2 eV off. The work and the dipole are unchecked. About a fifth of the library was added after this comparison: most of its magnets, ordered alloys and semimetals, every crystal of over 24 atoms, and those with Pr, Nd or a noble gas.", "properties": {"valence offset": {"bar": "missed, with a mean error in a change of 0.92 eV, against a bar of 0.35 and 1.76 for predicting no change", "least_change_taken_as_resolved": "0.95 eV"}, "conduction offset": {"bar": "missed, with a mean error in a change of 0.70 eV, against a bar of 0.35 and 1.42 for predicting no change", "least_change_taken_as_resolved": "0.95 eV"}}}, "warnings": ["Nothing tests how far the two crystals would react in time, or whether this interface could be grown. Other faces, endings or oxygen contents can give very different values."], "substrate": {"formula": "Sc2O2S", "space_group": "P6_3/mmc", "lattice_lengths_A": [3.527, 3.527, 12.538], "face": "(0001)", "cells_in_the_ending": 1, "outer_planes_before_relaxing": "O, Sc at 0.5 Å, S at 2.3 Å", "on_the_relaxed_bare_face": "each element's outermost atom lies at a depth of 0.0 Å for O, 0.6 Å for Sc and 2.4 Å for S", "hse06_gap_eV": 3.24, "r2scan_rvv10_gap_without_spin_orbit_coupling_eV": 2.39, "spin_orbit_coupling_included": false, "bare_ionisation_energy_eV": 6.01, "bare_electron_affinity_eV": 2.77}, "film": {"formula": "SnSe", "space_group": "Pnma", "lattice_lengths_A": [11.486, 4.112, 4.608], "face": "(100)", "cells_in_the_ending": 1, "outer_planes_before_relaxing": "Sn, Se at 0.3 Å, Se at 2.7 Å", "on_the_relaxed_bare_face": "each element's outermost atom lies at a depth of 0.0 Å for Sn and 0.3 Å for Se", "note": "The lattice lengths are the unstrained crystal's, and the bare levels the strained film's.", "hse06_gap_eV": 0.98, "r2scan_rvv10_gap_without_spin_orbit_coupling_eV": 0.84, "spin_orbit_coupling_included": true, "bare_ionisation_energy_eV": 4.73, "bare_electron_affinity_eV": 3.74}, "fit": "4 cells of SnSe(100) on 7 of Sc₂O₂S(0001), with [02-1] along [5-4-10], in 75.4 Å² and 169 atoms; the film is strained by +1.3% and −1.7% in the plane and +0.1% along its normal", "values": {"valence_offset_eV": 1.15, "conduction_offset_eV": -1.11, "work_of_separation_J_per_m2": 0.42, "shortest_distance_across_A": 2.92, "interface_dipole_eV": -0.13, "alignment": "straddling (type I), with the lower conduction edge in SnSe and the higher valence edge in SnSe"}, "standard_errors": {}, "definitions": {"valence_offset_eV": "The film's valence edge less the substrate's.", "conduction_offset_eV": "The film's conduction edge less the substrate's.", "work_of_separation_J_per_m2": "The energy to part the interface into two relaxed slabs, with the film still strained.", "shortest_distance_across_A": "The shortest distance between an atom of the substrate and one of the film.", "interface_dipole_eV": "How far joining raises the film's levels against the substrate's, from where a common vacuum level puts them."}, "search": ["the learned potential PET-MAD, with D3's dispersion, relaxed 32 placings, and has a work of separation of 0.47 J/m² for this one", "Sc₂O₂S ends, before relaxing and in one cell of its face, in O, Sc at 0.5 Å, S at 2.3 Å", "SnSe ends, before relaxing and in one cell of its face, in Sn, Se at 0.3 Å, Se at 2.7 Å"], "other_endings": [], "bonding": "shortest distance across 2.92 Å (Sn–O, the film's atom first); contacts within 1.17 times their covalent radii and 0.7 Å of both atoms' shortest: Sn–Sc 4.0 per nm² at 3.30–3.44 Å", "structure": {"cell_A": [[-1.764, 9.164, 0.0], [-7.055, -6.11, 0.0], [0.0, 0.0, 53.76]], "symbols": "O Sc S Sc O O Sc S Sc O O Sc S Sc O O Sc S Sc O O Sc S Sc O O Sc S Sc O O Sc S Sc O O Sc S Sc O O Sc S Sc O O Sc S Sc O O Sc S Sc O O Sc S Sc O O Sc S Sc O O Sc S Sc O O Sc S Sc O O Sc S Sc O O Sc S Sc O O Sc S Sc O O Sc S Sc O O Sc S Sc O O Sc S Sc O Sn Se Se Sn Sn Se Se Sn Sn Se Se Sn Sn Se Se Sn Sn Se Se Sn Sn Se Se Sn Sn Se Se Sn Sn Se Se Sn Sn Se Se Sn Sn Se Se Sn Sn Se Se Sn Sn Se Se Sn Sn Se Se Sn Sn Se Se Sn Sn Se Se Sn Sn Se Se Sn", "substrate_atoms": 105, "positions_from_the_learned_potential_A": [[-5.29, -1.02, 6.76], [-3.53, -2.04, 7.34], [-5.3, -3.06, 9.12], [-3.53, -2.04, 10.91], [-5.3, -1.02, 11.43], [-3.53, -2.04, 13.06], [-5.29, -1.02, 13.58], [-5.29, -3.05, 15.37], [-5.29, -1.02, 17.17], [-3.53, -2.04, 17.69], [-5.29, -1.02, 19.33], [-3.53, -2.03, 19.83], [-5.28, -3.05, 21.64], [-3.5, -2.03, 23.46], [-5.28, -1.03, 24.02], [-7.06, 2.04, 6.76], [-5.3, 1.02, 7.34], [-7.06, -0.0, 9.12], [-5.29, 1.02, 10.91], [-7.06, 2.04, 11.43], [-5.29, 1.02, 13.06], [-7.05, 2.04, 13.58], [-7.05, -0.0, 15.37], [-7.05, 2.04, 17.17], [-5.29, 1.02, 17.69], [-7.05, 2.04, 19.32], [-5.29, 1.02, 19.83], [-7.04, 0.0, 21.63], [-5.29, 1.03, 23.45], [-7.07, 2.05, 23.99], [-3.53, 2.04, 6.76], [-1.77, 1.02, 7.34], [-3.53, -0.0, 9.12], [-1.77, 1.02, 10.91], [-3.53, 2.04, 11.43], [-1.76, 1.02, 13.06], [-3.53, 2.04, 13.58], [-3.53, -0.0, 15.37], [-3.53, 2.04, 17.17], [-1.76, 1.02, 17.69], [-3.53, 2.04, 19.33], [-1.77, 1.02, 19.82], [-3.54, -0.0, 21.64], [-1.76, 1.01, 23.36], [-3.54, 2.05, 23.98], [-5.29, 5.09, 6.76], [-3.53, 4.07, 7.34], [-5.3, 3.05, 9.12], [-3.53, 4.07, 10.91], [-5.3, 5.09, 11.43], [-3.53, 4.07, 13.06], [-5.29, 5.09, 13.58], [-5.29, 3.05, 15.37], [-5.29, 5.09, 17.17], [-3.53, 4.07, 17.69], [-5.29, 5.09, 19.33], [-3.53, 4.07, 19.82], [-5.29, 3.05, 21.64], [-3.5, 4.07, 23.38], [-5.28, 5.07, 24.01], [-7.06, -4.07, 6.76], [-7.06, 4.07, 7.34], [-0.0, -0.0, 9.12], [-7.06, 4.07, 10.91], [-7.06, -4.07, 11.43], [-7.05, 4.07, 13.06], [-7.05, -4.07, 13.58], [0.0, 0.0, 15.37], [-7.05, -4.07, 17.17], [-7.05, 4.07, 17.69], [-7.05, -4.07, 19.33], [-7.06, 4.07, 19.83], [-8.82, 3.05, 21.62], [-7.07, 4.07, 23.39], [-7.07, -4.07, 23.94], [-1.77, 5.09, 6.76], [-7.06, -2.04, 7.34], [-1.77, 3.05, 9.12], [-7.06, -2.04, 10.91], [-1.77, 5.09, 11.43], [-7.05, -2.04, 13.06], [-1.76, 5.09, 13.58], [-1.76, 3.05, 15.37], [-1.76, 5.09, 17.17], [-7.05, -2.04, 17.69], [-1.76, 5.09, 19.33], [-7.05, -2.03, 19.83], [-1.77, 3.05, 21.61], [-7.06, -2.05, 23.38], [-1.75, 5.09, 23.93], [-1.77, -1.02, 6.76], [-1.77, 7.13, 7.34], [-3.53, 6.11, 9.12], [-1.77, 7.13, 10.91], [-1.77, -1.02, 11.43], [-1.76, 7.13, 13.06], [-1.76, -1.02, 13.58], [-3.53, 6.11, 15.37], [-1.76, -1.02, 17.17], [-1.76, 7.13, 17.69], [-1.77, -1.02, 19.33], [-1.76, 7.13, 19.82], [-3.54, 6.11, 21.63], [-1.77, 7.12, 23.37], [-1.75, -1.0, 23.96], [-4.58, 1.95, 47.0], [-7.3, 2.26, 46.68], [-4.22, 2.26, 44.29], [-7.67, 1.94, 43.98], [-5.5, 1.15, 41.25], [-1.92, 6.94, 40.9], [-5.89, 0.83, 38.52], [-1.54, 7.26, 38.17], [-4.62, 1.91, 35.5], [-7.32, 2.24, 35.15], [-4.23, 2.24, 32.77], [-7.7, 1.92, 32.42], [-5.5, 1.13, 29.69], [-1.92, 6.91, 29.34], [-5.79, 0.83, 26.94], [-1.45, 7.31, 26.69], [-1.93, -1.1, 47.0], [-4.66, -0.79, 46.68], [-1.57, -0.79, 44.29], [-5.02, -1.11, 43.98], [-2.86, -1.91, 41.25], [-6.33, -2.22, 40.9], [-3.25, -2.23, 38.52], [-5.94, -1.91, 38.17], [-1.98, -1.14, 35.5], [-4.68, -0.82, 35.15], [-1.59, -0.82, 32.77], [-5.06, -1.14, 32.42], [-2.9, -1.96, 29.59], [-6.32, -2.23, 29.39], [-3.28, -2.27, 26.86], [-6.0, -1.91, 26.65], [-5.46, -4.16, 47.0], [-1.13, 2.26, 46.68], [-5.1, -3.85, 44.29], [-1.5, 1.94, 43.98], [-6.39, -4.96, 41.25], [-2.8, 0.83, 40.9], [-6.77, -5.28, 38.52], [-2.42, 1.15, 38.17], [-5.5, -4.2, 35.5], [-1.15, 2.24, 35.15], [-5.12, -3.87, 32.77], [-1.53, 1.92, 32.42], [-6.37, -4.96, 29.73], [-2.78, 0.8, 29.42], [-6.68, -5.26, 27.02], [-2.42, 1.13, 26.74], [-1.05, 5.01, 47.0], [-3.78, 5.32, 46.68], [-7.75, -0.79, 44.29], [-4.14, 5.0, 43.98], [-1.98, 4.2, 41.25], [-5.45, 3.89, 40.9], [-2.36, 3.88, 38.52], [-5.06, 4.2, 38.17], [-1.09, 4.97, 35.5], [-3.79, 5.29, 35.15], [-7.76, -0.82, 32.77], [-4.18, 4.97, 32.42], [-2.01, 4.17, 29.63], [-5.42, 3.88, 29.46], [-2.4, 3.85, 26.94], [-5.18, 4.12, 26.71]], "relaxed_positions_A": [[-5.29, -1.02, 6.76], [-3.53, -2.04, 7.34], [-5.3, -3.06, 9.12], [-3.53, -2.04, 10.91], [-5.3, -1.02, 11.43], [-3.53, -2.04, 13.06], [-5.29, -1.02, 13.58], [-5.29, -3.05, 15.37], [-5.29, -1.02, 17.17], [-3.53, -2.04, 17.69], [-5.29, -1.02, 19.32], [-3.53, -2.04, 19.84], [-5.28, -3.05, 21.63], [-3.51, -2.03, 23.46], [-5.28, -1.02, 24.0], [-7.06, 2.04, 6.76], [-5.3, 1.02, 7.34], [-7.06, -0.0, 9.12], [-5.29, 1.02, 10.91], [-7.06, 2.04, 11.43], [-5.29, 1.02, 13.06], [-7.05, 2.04, 13.58], [-7.05, 0.0, 15.37], [-7.05, 2.04, 17.17], [-5.29, 1.02, 17.69], [-7.05, 2.04, 19.32], [-5.29, 1.02, 19.84], [-7.04, 0.0, 21.63], [-5.3, 1.03, 23.45], [-7.07, 2.05, 23.98], [-3.53, 2.04, 6.76], [-1.77, 1.02, 7.34], [-3.53, -0.0, 9.12], [-1.77, 1.02, 10.91], [-3.53, 2.04, 11.43], [-1.76, 1.02, 13.06], [-3.53, 2.04, 13.58], [-3.53, 0.0, 15.37], [-3.53, 2.04, 17.17], [-1.76, 1.02, 17.69], [-3.53, 2.04, 19.32], [-1.76, 1.02, 19.83], [-3.54, -0.0, 21.64], [-1.76, 1.01, 23.38], [-3.54, 2.06, 23.97], [-5.29, 5.09, 6.76], [-3.53, 4.07, 7.34], [-5.3, 3.05, 9.12], [-3.53, 4.07, 10.91], [-5.3, 5.09, 11.43], [-3.53, 4.07, 13.06], [-5.29, 5.09, 13.58], [-5.29, 3.05, 15.37], [-5.29, 5.09, 17.17], [-3.53, 4.07, 17.69], [-5.29, 5.09, 19.32], [-3.53, 4.07, 19.83], [-5.29, 3.05, 21.63], [-3.51, 4.07, 23.39], [-5.28, 5.08, 23.98], [-7.06, -4.07, 6.76], [-7.06, 4.07, 7.34], [-0.0, -0.0, 9.12], [-7.06, 4.07, 10.91], [-7.06, -4.07, 11.43], [-7.05, 4.07, 13.06], [-7.05, -4.07, 13.58], [0.0, 0.0, 15.37], [-7.05, -4.07, 17.17], [-7.05, 4.07, 17.69], [-7.05, -4.07, 19.32], [-7.05, 4.07, 19.83], [-8.82, 3.05, 21.61], [-7.07, 4.07, 23.4], [-7.07, -4.08, 23.94], [-1.77, 5.09, 6.76], [-7.06, -2.04, 7.34], [-1.77, 3.05, 9.12], [-7.06, -2.04, 10.91], [-1.77, 5.09, 11.43], [-7.05, -2.04, 13.06], [-1.76, 5.09, 13.58], [-1.76, 3.05, 15.37], [-1.76, 5.09, 17.17], [-7.05, -2.04, 17.69], [-1.76, 5.09, 19.32], [-7.05, -2.04, 19.83], [-1.77, 3.05, 21.61], [-7.06, -2.05, 23.4], [-1.75, 5.09, 23.93], [-1.77, -1.02, 6.76], [-1.77, 7.13, 7.34], [-3.53, 6.11, 9.12], [-1.77, 7.13, 10.91], [-1.77, -1.02, 11.43], [-1.76, 7.13, 13.06], [-1.76, -1.02, 13.58], [-3.53, 6.11, 15.37], [-1.76, -1.02, 17.17], [-1.76, 7.13, 17.69], [-1.76, -1.02, 19.32], [-1.76, 7.13, 19.83], [-3.53, 6.11, 21.63], [-1.77, 7.12, 23.4], [-1.75, -1.0, 23.95], [-4.57, 1.94, 46.99], [-7.29, 2.25, 46.67], [-4.21, 2.25, 44.29], [-7.66, 1.93, 43.97], [-5.49, 1.14, 41.25], [-1.91, 6.93, 40.9], [-5.88, 0.82, 38.52], [-1.53, 7.25, 38.17], [-4.61, 1.9, 35.5], [-7.31, 2.23, 35.14], [-4.22, 2.23, 32.76], [-7.7, 1.91, 32.41], [-5.5, 1.13, 29.72], [-1.93, 6.9, 29.33], [-5.8, 0.82, 26.97], [-1.45, 7.31, 26.68], [-1.92, -1.11, 46.99], [-4.65, -0.8, 46.67], [-1.56, -0.8, 44.29], [-5.01, -1.12, 43.97], [-2.85, -1.92, 41.25], [-6.32, -2.23, 40.9], [-3.24, -2.24, 38.52], [-5.94, -1.92, 38.17], [-1.97, -1.15, 35.5], [-4.67, -0.83, 35.14], [-1.58, -0.83, 32.76], [-5.05, -1.15, 32.41], [-2.9, -1.97, 29.62], [-6.32, -2.23, 29.4], [-3.3, -2.28, 26.89], [-6.01, -1.92, 26.68], [-5.45, -4.17, 46.99], [-1.12, 2.25, 46.67], [-5.09, -3.86, 44.29], [-1.49, 1.93, 43.97], [-6.38, -4.97, 41.25], [-2.8, 0.82, 40.9], [-6.76, -5.29, 38.52], [-2.41, 1.14, 38.17], [-5.49, -4.21, 35.5], [-1.14, 2.23, 35.14], [-5.11, -3.88, 32.76], [-1.52, 1.91, 32.41], [-6.36, -4.96, 29.78], [-2.78, 0.78, 29.42], [-6.69, -5.26, 27.07], [-2.41, 1.13, 26.75], [-1.04, 5.0, 46.99], [-3.77, 5.31, 46.67], [-7.74, -0.8, 44.29], [-4.13, 4.99, 43.97], [-1.97, 4.19, 41.25], [-5.44, 3.88, 40.9], [-2.36, 3.87, 38.52], [-5.05, 4.19, 38.17], [-1.08, 4.96, 35.5], [-3.79, 5.28, 35.14], [-7.75, -0.83, 32.76], [-4.17, 4.96, 32.41], [-2.0, 4.17, 29.68], [-5.41, 3.87, 29.48], [-2.41, 3.85, 26.98], [-5.18, 4.12, 26.74]], "largest_force_eV_per_A": 0.006}, "run_times": ["structure search with the learned potential PET-MAD and D3 (169 atoms): 230 s on 16 vCPUs (AMD EPYC).", "r²SCAN+rVV10 potentials and edges of a bulk crystal in our DFT code, 2 runs (8 to 10 atoms): 7 to 18 s each on 16 vCPUs (AMD EPYC, Intel Xeon).", "HSE06 band edges of a bulk crystal in our DFT code, 2 runs (8 to 10 atoms): 10 to 15 s each on 16 vCPUs (AMD EPYC).", "r²SCAN+rVV10 relaxation of a slab in our DFT code, 3 runs (64 to 169 atoms): 18 to 366 s each on 16 vCPUs (AMD EPYC, Intel Xeon).", "r²SCAN+rVV10 single point of a slab in our DFT code (169 atoms): 259 s on 60 vCPUs (Intel Xeon).", "r²SCAN+rVV10 single point of a slab in our DFT code, 2 runs (64 to 105 atoms): 53 to 147 s each on 16 vCPUs (AMD EPYC, Intel Xeon)."]}